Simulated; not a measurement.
{"film": "amorphous In–W oxide (In:W = 5:1)", "defect": "one H in an oxygen vacancy", "series": "Single H atoms in oxygen vacancies in amorphous In–W oxide (In:W = 5:1), from site to site", "method": "Plane-wave PAW DFT in our DFT code, at the one k-point (¼, ¼, ¼) and at the film's own fixed lattice. r²SCAN found the structures, with the middle of a smooth cutoff at 330 eV in the searches and then at 540 eV. HSE06, DD-PBE0 and HISS are single points at those structures, at 510 eV. DD-PBE0 has 1/ε∞ = 0.258 of exact exchange, by the film's calculated ε∞, and HISS is a double range-separated hybrid. An even number of electrons was relaxed without spin, and then tested for a lower magnetic state in r²SCAN, but in the hybrids' single points only at saddles with a narrow gap, and where W has about a fifth or more of r²SCAN's highest filled level. \"HSE06, relaxed\" is no single point, but has each structure converged again in HSE06. At each charge DFT relaxed starting structures about the site, and for a full shell that stayed there a learned potential proposed more. The lowest form at the site was taken, which needn't be the lowest in the cell. Where hops were searched, it then settled, step by step, into any lower minimum that it reaches with its electrons kept, either over less than 0.2 eV or, if that minimum is no hop away, by a way no higher than its lowest hop. Values are for the settled form unless they say otherwise. No search was made for single electrons on one or two W ions, which r²SCAN may not hold. Only forms with the H on metal were searched, and a hydroxyl beside trapped electrons may lie lower, as one did by 1.1 eV in r²SCAN in a cell of amorphous SnO₂. Further electrons count as the defect's if a metal within 4.2 Å of the H has a good share of them, so their trap may be a new bond beside it. Some starts at −1 moved metals, an O or the H by 1 to 3 Å to make room for one, and how fast such a form arises is unknown. The learned potential followed up only the first round of those starts, and only where that gave a new or lower form. A hop moves an O or H by over 1.5 Å to another site, or changes what an H is bonded to. It keeps any trapped electrons at every minimum and saddle on its way, and in r²SCAN has a barrier back of at least 0.15 eV. Its barrier is r²SCAN's highest saddle over the start, with no zero-point energy or correction for images. Where it has several, those within 0.1 eV of that one were tested too, and some lower ones, as where its prefactor is large. Its rate adds the waiting time over any of them that lengthens the wait by a quarter or more in some method. An untested one may still be the slowest. A rate is along that one way, and counts no time in any minimum but the start. A hop's end may fall further. A single hop may be undone, so these aren't the activation energies of diffusion. Climbing-image nudged elastic bands (NEBs) ran towards the likeliest neighbouring minima. A saddle was sought at each hump, and any that converged was relaxed down both sides, until saddles, or NEBs with no hump, joined the two ends, or a few rounds had run. The lowest hops found are given, with each sort of end in turn. Rates are from harmonic transition-state theory with quantum modes and no thermal expansion, times Skodje and Truhlar's tunnelling factor for a parabolic barrier. A prefactor is one saddle's rate divided by exp(−barrier/kT), so it includes the zero-point energy, which the barrier leaves out. Every method's rate has r²SCAN's prefactor, in which any other mode within 15 cm⁻¹ of zero counts as 15. The modes are the whole cell's, at the lower cutoff. Structures and charges are r²SCAN's. A metal counts as bonded to O and to H within 2.65 and 2.45 Å for In and 2.55 and 2.25 Å for W. A bond to O is broken or made if it passes that by 0.15 Å on both sides. Coordinates are in Å from the O, the vacant site, the H or the middle of two H.", "film's_making": "The film is modelled by 6 cubic and periodic cells of 165 atoms, with no surface and no hydrogen of their own. They're fully oxidised (In at +3, W at +6), so no cation dopes them, and they have no carriers. A learned potential cooled each from a melt, at 30 K/ps from 1,900 to 700 K, at no pressure. Its cations began mixed at random, and cells so small can't show whether they would separate. r²SCAN relaxed the cells to zero pressure, though a cube keeps a shear stress, mostly of 1 to 2 GPa, and aged them: it put a vacancy (neutral, and +2) or a proton at each O, or a hydride beside each metal atom, relaxed, undid that and relaxed again, and kept forms that were over 0.04 eV lower with no O–O or metal–metal bond. A wider search can still find lower ones. A sputtered or ALD film isn't made so, and its structure may differ.", "known_errors": "A random sample of defects was repeated, across some tens of amorphous oxides of In or Sn with various other cations. At the same structures, 55 r²SCAN barriers differed in VASP by 0.04 eV (root mean square; 5% of their mean). Against the RPA at the same structures, 227 barriers differed by 14% of their mean in r²SCAN, 8% in HSE06, 7% in DD-PBE0 and 18% in HISS (root mean squares). On average r²SCAN's were 7% lower, and HISS's 7% higher. The following tests are of the same methods in amorphous In–Ga–Zn oxides, and not in this film. At 34 sites r²SCAN's search was repeated with twice the effort and another seed. Of their 50 lowest barriers, 37 stayed within 0.05 eV. The rest moved by a median of 24%, and three several-fold, mostly as the defect began in another form. At the full cutoff and with opposite finite differences, 12 hops' r²SCAN prefactors moved by 0.08 of a decade (root mean square; 20%), but the harmonic approximation itself wasn't tested. Converged again in cells eight times as large, in r²SCAN at the lower cutoff, 61 barriers moved by 0.10 eV (root mean square; 12% of their mean), and most where the defect rearranges the film widely. Nine more had saddles whose filled level lay over r²SCAN's conduction edge or within 0.3 eV of it, and at least four of those ionised. Even with their electrons kept at the defect, the nine fell by 25% on average (17% in HSE06 at those structures), and two by over 75%.", "lab_check": "Nothing that this method gives for defects in this film has been checked against measurements. Against six measured amorphous oxides with Sn or Mg, HSE06's gaps were on average 31% too narrow, and HISS's and DD-PBE0's 12 and 15% off (root mean squares). What follows is of the same method in oxides of In, Ga and Zn alone. We found no measured barrier or rate that is known to be this defect's, so these values are unchecked. Models of films' anneals and transistors' drift that were built on like calculations have missed their tests against measurements.", "cell": {"atoms": "In50 W10 O105", "side_Å": 13.17, "film's_density_g/cm³": 6.73}, "site": "cell 6, site 91 (In4), an O that was chosen at random, apart from its cell's others", "charges": [{"charge": "+1", "start": {"vacant_O_site_in_the_perfect_film": {"its_metals_(and_how_many_O_each_has)": "In at 2.11 Å (5 O), In at 2.19 Å (5 O), In at 2.26 Å (5 O), In at 2.32 Å (6 O)", "Bader_charge_e": -1.3, "electron's_potential_energy_over_the_mean_at_O_eV": -0.01}, "hydrogen_is": "H on metal", "hydrogen": [{"nearest_O_Å": 2.738, "its_metals": "In at 1.91 Å (4 O), In at 2.12 Å (4 O)", "Bader_charge_e": -0.49}]}, "search": "36 relaxations at neighbouring places, 24 NEBs and 27 saddles", "hops": [{"hop": "from H on metal to a hydroxyl", "saddles_on_the_way": 3, "H_moves_Å": [2.74], "film's_change": {"furthest_move": "O by 1.41 Å", "move_over_0.5_Å": "3 O and 1 In", "bonds_broken": "2 In–O", "bonds_made": "4 In–O"}, "saddle": {"its_unstable_mode_moves_most": "H", "hydrogen": [{"nearest_O_Å": 1.652, "its_metals": "In at 1.80 Å (3 O)", "Bader_charge_e": -0.01}], "atoms_within_3.5_Å_of_the_moving_H_xyz": "H 0.00 0.00 0.00; O -0.72 -1.21 0.87; In -0.09 1.78 0.23; O -1.86 1.50 1.54; O 2.55 -1.39 -0.22; In -1.22 -2.76 -0.65; In -2.59 -0.58 1.64; O 0.32 -2.26 -2.16; O -2.31 -1.35 -1.85; In -0.55 -0.64 -3.23; In 0.16 -2.77 2.07; O 0.65 2.92 1.79", "imaginary_wavenumber_cm⁻¹": 915}, "end": {"hydrogen_is": "a hydroxyl", "hydrogen": [{"nearest_O_Å": 0.968, "next_O_Å": 2.78, "between_those_O_Å": 2.94, "nearest_O's_metals": "In at 2.18 Å (5 O), In at 2.21 Å (5 O), In at 2.39 Å (6 O)", "Bader_charge_e": 0.57}], "trapped_electrons": {"of_the_highest_filled_level": "In with 3 O has 29% (and gains 0.98 e), In with 5 O has 7% (and gains 0.20 e)", "closest_of_those_metals": "In–In at 2.95 Å, against 3.36 in the perfect film"}}, "end_over_the_start_eV": {"r²SCAN": -0.28, "HSE06": -0.23, "DD-PBE0": -0.22, "HISS": -0.02, "HSE06, relaxed": -0.24}, "barrier_eV": {"r²SCAN": 1.26, "HSE06": 1.4, "DD-PBE0": 1.43, "HISS": 1.68, "HSE06, relaxed": 1.4}, "barrier's_range_across_methods": {"eV": 0.42, "percent_of_their_mean": 29}, "zero-point_change_eV": -0.05, "rates": {"100 °C": {"prefactor_THz": 13.0, "log10_of_the_rate_per_second": {"r²SCAN": -3.9, "HSE06": -5.8, "DD-PBE0": -6.1, "HISS": -9.6, "HSE06, relaxed": -5.7}, "range_in_decades": 5.6, "H's_rate_over_D's": 2.0}, "250 °C": {"prefactor_THz": 8.0, "log10_of_the_rate_per_second": {"r²SCAN": 0.7, "HSE06": -0.6, "DD-PBE0": -0.8, "HISS": -3.3, "HSE06, relaxed": -0.5}, "range_in_decades": 4.0, "H's_rate_over_D's": 1.6}, "400 °C": {"prefactor_THz": 6.6, "log10_of_the_rate_per_second": {"r²SCAN": 3.4, "HSE06": 2.3, "DD-PBE0": 2.1, "HISS": 0.2, "HSE06, relaxed": 2.4}, "range_in_decades": 3.1, "H's_rate_over_D's": 1.5}}}, {"hop": "from H on metal to a hydroxyl", "saddles_on_the_way": 1, "H_moves_Å": [2.88], "film's_change": {"furthest_move": "O by 0.59 Å", "move_over_0.5_Å": "1 O and 1 In", "bonds_broken": "1 In–O", "bonds_made": "1 In–O"}, "saddle": {"its_unstable_mode_moves_most": "H", "hydrogen": [{"nearest_O_Å": 1.477, "its_metals": "In at 1.93 Å (4 O), In at 2.36 Å (5 O)", "Bader_charge_e": -0.05}], "atoms_within_3.5_Å_of_the_moving_H_xyz": "H 0.00 0.00 0.00; O -0.71 1.29 0.10; In 0.66 -1.48 1.04; In -0.15 1.43 -1.88; In -2.38 0.41 1.16; O 1.37 0.05 2.41; O -1.21 -1.15 2.23; O 1.49 0.47 -2.72; In 2.68 -0.75 -1.49; O 3.20 0.82 -0.12; O 2.77 -1.89 0.40; O -3.27 -0.86 -0.28; O -1.43 1.70 2.66", "imaginary_wavenumber_cm⁻¹": 1192}, "end": {"hydrogen_is": "a hydroxyl", "hydrogen": [{"nearest_O_Å": 0.995, "next_O_Å": 1.79, "between_those_O_Å": 2.78, "nearest_O's_metals": "In at 2.09 Å (5 O), In at 2.24 Å (6 O)", "Bader_charge_e": 0.6}], "trapped_electrons": {"of_the_highest_filled_level": "In with 4 O has 20% (and gains 0.59 e), In with 3 O has 19% (and gains 0.55 e)", "closest_of_those_metals": "In–In at 2.94 Å, against 3.64 in the perfect film"}}, "end_over_the_start_eV": {"r²SCAN": -0.46, "HSE06": -0.54, "DD-PBE0": -0.53, "HISS": -0.41, "HSE06, relaxed": -0.57}, "barrier_eV": {"r²SCAN": 1.32, "HSE06": 1.45, "DD-PBE0": 1.48, "HISS": 1.77, "HSE06, relaxed": 1.44}, "barrier's_range_across_methods": {"eV": 0.46, "percent_of_their_mean": 31}, "zero-point_change_eV": -0.07, "rates": {"100 °C": {"prefactor_THz": 270.0, "log10_of_the_rate_per_second": {"r²SCAN": -3.4, "HSE06": -5.2, "DD-PBE0": -5.6, "HISS": -9.5, "HSE06, relaxed": -5.0}, "range_in_decades": 6.2, "H's_rate_over_D's": 2.9}, "250 °C": {"prefactor_THz": 110.0, "log10_of_the_rate_per_second": {"r²SCAN": 1.3, "HSE06": 0.0, "DD-PBE0": -0.2, "HISS": -3.0, "HSE06, relaxed": 0.2}, "range_in_decades": 4.4, "H's_rate_over_D's": 1.9}, "400 °C": {"prefactor_THz": 76.0, "log10_of_the_rate_per_second": {"r²SCAN": 4.0, "HSE06": 3.0, "DD-PBE0": 2.8, "HISS": 0.6, "HSE06, relaxed": 3.1}, "range_in_decades": 3.4, "H's_rate_over_D's": 1.6}}}, {"hop": "H moves among the metals", "saddles_on_the_way": 3, "H_moves_Å": [4.3], "film's_change": {"furthest_move": "O by 1.31 Å", "move_over_0.5_Å": "4 O and 3 In", "bonds_broken": "2 In–O", "bonds_made": "6 In–O"}, "saddle": {"its_unstable_mode_moves_most": "H", "hydrogen": [{"nearest_O_Å": 2.405, "its_metals": "In at 1.92 Å (5 O), In at 2.16 Å (4 O)", "Bader_charge_e": -0.42}], "atoms_within_3.5_Å_of_the_moving_H_xyz": "H 0.00 0.00 0.00; In -1.00 -1.61 -0.35; In 1.28 1.72 -0.27; O -1.11 -1.03 1.87; O -0.10 1.62 -1.78; O 0.31 -1.45 -2.12; O 0.67 2.28 1.53; In -0.63 1.04 2.62; O 2.83 0.73 -1.22; O 0.23 -3.28 -0.09", "imaginary_wavenumber_cm⁻¹": 189}, "end": {"hydrogen_is": "H on metal", "hydrogen": [{"nearest_O_Å": 2.721, "its_metals": "In at 1.76 Å (5 O)", "Bader_charge_e": -0.36}]}, "end_over_the_start_eV": {"r²SCAN": 0.81, "HSE06": 0.98, "DD-PBE0": 0.98, "HISS": 1.15, "HSE06, relaxed": 0.95}, "barrier_eV": {"r²SCAN": 1.79, "HSE06": 1.97, "DD-PBE0": 1.98, "HISS": 2.21, "HSE06, relaxed": 1.92}, "barrier's_range_across_methods": {"eV": 0.42, "percent_of_their_mean": 21}, "zero-point_change_eV": -0.1, "rates": {"100 °C": {"prefactor_THz": 18000.0, "log10_of_the_rate_per_second": {"r²SCAN": -7.9, "HSE06": -10.3, "DD-PBE0": -10.5, "HISS": -13.6, "HSE06, relaxed": -9.7}, "range_in_decades": 5.7, "H's_rate_over_D's": 1.3}, "250 °C": {"prefactor_THz": 13000.0, "log10_of_the_rate_per_second": {"r²SCAN": -1.1, "HSE06": -2.8, "DD-PBE0": -3.0, "HISS": -5.2, "HSE06, relaxed": -2.4}, "range_in_decades": 4.0, "H's_rate_over_D's": 1.3}, "400 °C": {"prefactor_THz": 12000.0, "log10_of_the_rate_per_second": {"r²SCAN": 2.7, "HSE06": 1.3, "DD-PBE0": 1.2, "HISS": -0.5, "HSE06, relaxed": 1.7}, "range_in_decades": 3.1, "H's_rate_over_D's": 1.2}}, "notes": ["Its prefactor is unusually large, as the modes are much softer at the saddle. The harmonic rate may be too high, or another of its saddles may limit it."]}]}], "note_on_the_runs": "A run of rough relaxations has up to four, with the time of all and the steps of the longest.", "run_times": ["rough r²SCAN relaxations of a search, in our DFT code, 9 runs (165 atoms): 447 to 2,312 s each on 4 vCPUs (AMD EPYC, Intel Xeon).", "rough r²SCAN bands, with their saddles and descents, in our DFT code, 24 runs (165 atoms): 135 to 4,692 s each on 4 vCPUs (AMD EPYC, Intel Xeon).", "r²SCAN saddle search and single point, in our DFT code, 3 runs (165 atoms): 493 to 1,405 s each on 8 vCPUs (AMD EPYC, Intel Xeon).", "single points in HSE06, DD-PBE0, HISS, with the search for lower states, in our DFT code, 6 runs (165 atoms): 1,007 to 1,744 s each on 16 vCPUs (AMD EPYC, Intel Xeon).", "HSE06 saddle search and single point, in our DFT code, 3 runs (165 atoms): 1,568 to 4,035 s each on 16 vCPUs (AMD EPYC, Intel Xeon).", "r²SCAN relaxation and single point, in our DFT code, 3 runs (165 atoms): 291 to 1,290 s each on 8 vCPUs (AMD EPYC, Intel Xeon).", "HSE06 relaxation and single point, in our DFT code, 3 runs (165 atoms): 700 to 1,546 s each on 16 vCPUs (AMD EPYC, Intel Xeon).", "the whole cell's rough r²SCAN force constants, by finite differences, in our DFT code, 3 runs (165 atoms): 3,438 to 4,034 s each on 16 vCPUs (AMD EPYC).", "the whole cell's rough r²SCAN force constants, by finite differences, in our DFT code (165 atoms): 236 s on one H100."]}